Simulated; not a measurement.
{"series": "Thermal ALD on Mo₃Si(110) from MoCl5", "what_changes": "the co-reactant", "about": "These values are gathered from the members' own records, and the series may have further members that aren't given here. A pair of members is compared in the methods that have both. The methods disagree on it if two put it in opposite orders, each by more than any stated margin, and it's otherwise too close to tell if one is within that margin. Signs are counted likewise. A percentage is null where the mean size is within the margin. Agreement between methods doesn't show that they're right.", "quantities": [{"quantity": "the width of the film's window of self-limited growth up to 400 °C, in K (25 for each temperature in it)", "methods_and_checks": ["Our own mean-field simulations of thermal ALD on one face of the film, every 25 °C from 50 to 650 °C, with rate constants from plane-wave DFT: rev-vdW-DF2's structures and vibrations, and each functional's single points. Doses are 10 Pa of the precursor for 2 s and 100 Pa of each co-reactant for 10 s. optB88-vdW is close kin to rev-vdW-DF2, and RPBE has no dispersion, which can give a molecule a false barrier to landing. The model has only the film's own surface and buries free carbon only where a quantity says so, so it can miss the decomposition that ends a real window. It assumes that by-products never return, so that an uphill cycle can run, that a dose of Si or B limits itself, and that just one layer of a compound film can react in a cycle, and mixes freely. It also assumes that H and a co-reactant's own species don't crowd the precursor's, though in DFT's layers they do. Many windows rest on that, so a note gives rev-vdW-DF2's value with shared crowding where it differs. Each cycle has its own list of steps, whose choice can change a carbon-bearing precursor's growth hundreds of times, and decide whether there is any. A full layer can jam, since a step's products need their whole size in it, which can give a false lack of growth. Growth can be very sensitive to those sizes: making one residue 7% smaller cut one cycle's a hundredfold, and giving fragments that differ only in H their own sizes, in place of one, moved some onsets by over 200 K, in several functionals alike. Growth counts as the film's where it's near its composition, the precursor doesn't go on depositing with its residues, and no one foreign solid stays favoured, with over one atom a nm² of its foreign elements on the face, through all the doses (in unlimited growth, the precursor's) of the last cycle, or of most of the last ones where they swing. One usually is after some dose, so a real film may be impure. Growth doesn't count as self-limited where a longer dose of the precursor, or of a co-reactant with Al or Zn, was found to raise the deposit steeply, to several layers. All four functionals put every checked deposition from a halide, a carbonyl or RuO4 too far uphill, by about half of its enthalpy's mean size, so a lack of growth, or etching, may be false even where they agree. This model missed our pass mark against published processes (70% of each outcome right, and temperatures within 50 K, better than guessing their median and 75% in order). So did an earlier version, whose cases guided its changes. It ran at its own doses, on flat faces, and is fitted to no case, but wasn't built blind to any. Growth counted, self-limited or not, at any temperature that the paper tried, unless one foreign solid stayed favoured. The figures are rev-vdW-DF2's. Its new cases are too few for a pass. Of 6 processes that grew the metal, it grew it in 3, but all of those are just old cases with one more dose. In 6 that grew an oxide or a nitride, it grew no metal, but nothing else either. For 7 precursors, its temperatures of decomposition were a mean 219 K from the published ones (42% of the absolute temperature; +162 K with its sign), or 120 K (23%; +40 K) if their carbon can become graphite, against 85 K for guessing their median. Many of the published ones are only upper bounds, and one is disputed. On the old cases, which are no test of the changes, it grew the metal in 19 of the 24 that did (RPBE in 4, and rev-vdW-DF2 in 2 if every adsorbate crowds every other), and wrongly in 3 of the 11 that didn't. It was off by 78 K (16%; +58 K) in 18 lowest reported temperatures of growth, against 47 K for guessing, and by 267 K (50%; +255 K) in 8 of decomposition, or 126 K (24%; +37 K) with graphite, against 86 K. Temperatures outside 50 to 650 °C count as those ends, and without graphite 9 of the 15 precursors didn't decompose below 650 °C. Most of the processes that grew the metal burn the ligands of Ru, Rh or Ir, and none confirms the model's growth from a chloride, or of a silicide or an aluminide. The model also missed our pass mark on published processes for Co, Cu, Ni, Pt, W and four nitrides, with no silicide or aluminide among them. They were listed beforehand, but the model was then changed after runs on closely related cycles, and a few weren't calculated. In rev-vdW-DF2 it grew the metal in 13 of 15 that did (7 if every adsorbate crowds every other, and 4 in RPBE), though two of those were only a Cu precursor's own decomposition. The count stayed at 13 until more of nitrogen's steps were added, which made it 14, but that came after these results had been seen, so the gain is no test. It grew the metal in just 2 of 12 more that had been set aside as poorer tests. It grew a conducting nitride in 2 of 10 that did, and only from 450 °C. Of 28 that gave an oxide, another nitride or nothing, it wrongly grew the conductor in 11 (4 with that crowding), and nothing in 14. With O₂ or O₃ as the only co-reactant, all 12 processes of Co, Cu, Ni and W really gave oxides, but it gave the metal in 7. It was off by a mean 122 K (23% of the absolute temperature; +89 K with its sign) in 11 lowest reported temperatures of growth, most of all on the nitrides, against 79 K for guessing their median. In 11 temperatures of decomposition, many only bounds and none on Cu or Ni, it was off by 264 K (51%; +264 K), or 135 K (26%; +84 K) with graphite, against 66 K. Those figures count as 650 °C the 2 that didn't grow below that, and the 7 that didn't decompose (1 with graphite)."], "members": [{"member": "Si2Cl6 and then H2", "note": "MoCl4 leaves as fast as its vapour pressure in the model allows at 50 °C in optB88-vdW. That rate is an upper bound, and the pressure can be several powers of ten off, so any etching, onset or end of growth there is unsure. At 325 °C in r²SCAN+rVV10 the cycles don't settle, but swing, and their mean is given. Such swings need the model's uniform layer, and may not be real. In rev-vdW-DF2 at 125 to 400 °C a dose converts or removes nearly all of the main solid in the one layer within reach, so with a deeper reach it might go on.", "rev-vdW-DF2": 0.0, "r²SCAN+rVV10": 0.0, "optB88-vdW": 0.0, "RPBE": 0.0}, {"member": "Si2H6", "note": "MoCl4 leaves as fast as its vapour pressure in the model allows at 75 °C in optB88-vdW. That rate is an upper bound, and the pressure can be several powers of ten off, so any etching, onset or end of growth there is unsure. At 150 °C in RPBE the cycles don't settle, but swing, and their mean is given. Such swings need the model's uniform layer, and may not be real. In rev-vdW-DF2 at 50 to 400 °C a dose converts or removes nearly all of the main solid in the one layer within reach, so with a deeper reach it might go on.", "rev-vdW-DF2": 0.0, "r²SCAN+rVV10": 0.0, "optB88-vdW": 0.0, "RPBE": 0.0}, {"member": "Si3H8", "note": "MoCl4 leaves as fast as its vapour pressure in the model allows at 75 °C in optB88-vdW. That rate is an upper bound, and the pressure can be several powers of ten off, so any etching, onset or end of growth there is unsure. In rev-vdW-DF2 at 50 to 400 °C a dose converts or removes nearly all of the main solid in the one layer within reach, so with a deeper reach it might go on.", "rev-vdW-DF2": 0.0, "r²SCAN+rVV10": 0.0, "optB88-vdW": 0.0, "RPBE": 0.0}, {"member": "SiCl4 and then H2", "note": "MoCl4 leaves as fast as its vapour pressure in the model allows at 50 °C in optB88-vdW. That rate is an upper bound, and the pressure can be several powers of ten off, so any etching, onset or end of growth there is unsure. In rev-vdW-DF2 at 400 °C a dose converts or removes nearly all of the main solid in the one layer within reach, so with a deeper reach it might go on.", "rev-vdW-DF2": 0.0, "r²SCAN+rVV10": 0.0, "optB88-vdW": 0.0, "RPBE": 0.0}, {"member": "SiH2Cl2", "note": "MoCl4 leaves as fast as its vapour pressure in the model allows at 75 °C in optB88-vdW. That rate is an upper bound, and the pressure can be several powers of ten off, so any etching, onset or end of growth there is unsure. In rev-vdW-DF2 at 50 to 400 °C a dose converts or removes nearly all of the main solid in the one layer within reach, so with a deeper reach it might go on.", "rev-vdW-DF2": 0.0, "r²SCAN+rVV10": 0.0, "optB88-vdW": 0.0, "RPBE": 0.0}, {"member": "SiH2I2", "note": "MoCl4 leaves as fast as its vapour pressure in the model allows at 75 °C in optB88-vdW. That rate is an upper bound, and the pressure can be several powers of ten off, so any etching, onset or end of growth there is unsure. In rev-vdW-DF2 at 50 to 400 °C a dose converts or removes nearly all of the main solid in the one layer within reach, so with a deeper reach it might go on.", "rev-vdW-DF2": 0.0, "r²SCAN+rVV10": 0.0, "optB88-vdW": 0.0, "RPBE": 0.0}, {"member": "SiH3CH3", "note": "MoCl4 leaves as fast as its vapour pressure in the model allows at 75 °C in optB88-vdW. That rate is an upper bound, and the pressure can be several powers of ten off, so any etching, onset or end of growth there is unsure. At 250 °C in RPBE the cycles don't settle, but swing, and their mean is given. Such swings need the model's uniform layer, and may not be real. Up to 400 °C the film is etched as MoCl4 in only some functionals (125 to 200 and 250 to 400 °C in RPBE), so that may be their error. In rev-vdW-DF2 at 200 to 400 °C a dose converts or removes nearly all of the main solid in the one layer within reach, so with a deeper reach it might go on.", "rev-vdW-DF2": 0.0, "r²SCAN+rVV10": 0.0, "optB88-vdW": 0.0, "RPBE": 0.0}, {"member": "SiH3Cl", "note": "MoCl4 leaves as fast as its vapour pressure in the model allows at 75 °C in optB88-vdW. That rate is an upper bound, and the pressure can be several powers of ten off, so any etching, onset or end of growth there is unsure. At 150 °C in RPBE the cycles don't settle, but swing, and their mean is given. Such swings need the model's uniform layer, and may not be real. Up to 400 °C the film is etched as MoCl4 in only some functionals (400 °C in rev-vdW-DF2; 400 °C in optB88-vdW; 150 to 400 °C in RPBE), so that may be their error. In rev-vdW-DF2 at 50 to 400 °C a dose converts or removes nearly all of the main solid in the one layer within reach, so with a deeper reach it might go on.", "rev-vdW-DF2": 0.0, "r²SCAN+rVV10": 0.0, "optB88-vdW": 0.0, "RPBE": 0.0}, {"member": "SiH3N(CH3)2", "note": "MoCl4 leaves as fast as its vapour pressure in the model allows at 75 °C in optB88-vdW. That rate is an upper bound, and the pressure can be several powers of ten off, so any etching, onset or end of growth there is unsure. Up to 400 °C the film is etched as MoCl4 in only some functionals (150 to 400 °C in RPBE), so that may be their error. In rev-vdW-DF2 at 50 to 400 °C a dose converts or removes nearly all of the main solid in the one layer within reach, so with a deeper reach it might go on.", "rev-vdW-DF2": 0.0, "r²SCAN+rVV10": 0.0, "optB88-vdW": 0.0, "RPBE": 0.0}, {"member": "SiH4", "note": "MoCl4 leaves as fast as its vapour pressure in the model allows at 75 °C in optB88-vdW. That rate is an upper bound, and the pressure can be several powers of ten off, so any etching, onset or end of growth there is unsure. In rev-vdW-DF2 at 50 to 400 °C a dose converts or removes nearly all of the main solid in the one layer within reach, so with a deeper reach it might go on.", "rev-vdW-DF2": 0.0, "r²SCAN+rVV10": 0.0, "optB88-vdW": 0.0, "RPBE": 0.0}, {"member": "SiH4 and then H2", "note": "MoCl4 leaves as fast as its vapour pressure in the model allows at 75 °C in optB88-vdW. That rate is an upper bound, and the pressure can be several powers of ten off, so any etching, onset or end of growth there is unsure. In rev-vdW-DF2 at 50 to 400 °C a dose converts or removes nearly all of the main solid in the one layer within reach, so with a deeper reach it might go on.", "rev-vdW-DF2": 0.0, "r²SCAN+rVV10": 0.0, "optB88-vdW": 0.0, "RPBE": 0.0}, {"member": "SiHCl3 and then H2", "note": "MoCl4 leaves as fast as its vapour pressure in the model allows at 50 °C in optB88-vdW. That rate is an upper bound, and the pressure can be several powers of ten off, so any etching, onset or end of growth there is unsure. At 275 and 375 °C in rev-vdW-DF2 the cycles don't settle, but swing, and their mean is given. Such swings need the model's uniform layer, and may not be real. In rev-vdW-DF2 at 125 to 400 °C a dose converts or removes nearly all of the main solid in the one layer within reach, so with a deeper reach it might go on.", "rev-vdW-DF2": 0.0, "r²SCAN+rVV10": 0.0, "optB88-vdW": 0.0, "RPBE": 0.0}], "agreement": {"margin": 25.0, "all methods but RPBE": {"on_each_member's_sign": {"agree": 0, "disagree": 0, "too_close_to_tell": 12}, "on_each_pair's_order": {"agree": 0, "disagree": 0, "too_close_to_tell": 66}}, "all methods": {"on_each_member's_sign": {"agree": 0, "disagree": 0, "too_close_to_tell": 12}, "on_each_pair's_order": {"agree": 0, "disagree": 0, "too_close_to_tell": 66}}, "r²SCAN+rVV10 against rev-vdW-DF2": {"on_each_member's_sign": {"agree": 0, "disagree": 0, "too_close_to_tell": 12}, "on_each_pair's_order": {"agree": 0, "disagree": 0, "too_close_to_tell": 66}, "mean_difference": 0.0, "mean_absolute_difference_as_percent_of_the_mean_size": null, "mean_absolute_difference_in_changes_between_members_as_percent_of_their_mean_size": null}, "optB88-vdW against rev-vdW-DF2": {"on_each_member's_sign": {"agree": 0, "disagree": 0, "too_close_to_tell": 12}, "on_each_pair's_order": {"agree": 0, "disagree": 0, "too_close_to_tell": 66}, "mean_difference": 0.0, "mean_absolute_difference_as_percent_of_the_mean_size": null, "mean_absolute_difference_in_changes_between_members_as_percent_of_their_mean_size": null}, "RPBE against rev-vdW-DF2": {"on_each_member's_sign": {"agree": 0, "disagree": 0, "too_close_to_tell": 12}, "on_each_pair's_order": {"agree": 0, "disagree": 0, "too_close_to_tell": 66}, "mean_difference": 0.0, "mean_absolute_difference_as_percent_of_the_mean_size": null, "mean_absolute_difference_in_changes_between_members_as_percent_of_their_mean_size": null}}}]}